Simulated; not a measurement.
{"series": "Wet etching by HF₂⁻, with 3 further water molecules: Si–Cl, with H or SiH₃ on the centre", "what_changes": "the number of SiH₃ groups on the centre", "about": "These values are gathered from the members' own records, and the series may have further members that aren't given here. A pair of members is compared in the methods that have both. The methods disagree on it if two put it in opposite orders, each by more than any stated margin, and it's otherwise too close to tell if one is within that margin. Signs are counted likewise. A percentage is null where the mean size is within the margin. Agreement between methods doesn't show that they're right.", "quantities": [{"quantity": "the free-energy barrier at 25 °C, in kJ/mol, as the largest rise from the separate reactants, their complex or an intermediate", "methods_and_checks": ["Each cluster is a free molecule, whose name gives the bond that breaks after a dash, or as atoms 1 and 2 of its SMILES, and one step's rate isn't a film's etch rate. The functionals' values are def2-TZVPD single points by PySCF 2.15.1, in SMD water unless another continuum is named, on B3LYP-D4's structures, which a learned potential proposed, and with B3LYP-D4's vibrations. Any CCSD(T) is Psi4 1.11's DLPNO, with MP2's correction to the basis limit and ωB97M-V's solvation. The separate reactants are the cluster alone, and the etchant with its waters, each at 1 mol/L but for water, which is pure. Every method's barrier is along the path whose top is the lowest found by ωB97M-V, though it may start from a minimum beside that path, and every method's highest free energy is on that same path, which needn't be the lowest by the other methods. These calculations missed their check against measurements. ωB97M-V's barriers are 13 kJ/mol (17%) off on average for molecules in water, and order 49 of 53 clearly different pairs rightly, but its differences are about as far off as the measured ones are large. Against films' etch rates it's 27 kJ/mol (30%) off for Si, Ge and their compounds, and 44 (54%) too low for metals' oxides. It orders only 24 of 35 clear pairs of films rightly, and wrongly makes nitride faster than silica in dilute HF, and Ge slower than Si in H₂O₂."], "members": [{"member": "SiH₃–Cl", "note": "Associative. Its record lists a doubt.", "ωB97M-V": 34.4, "PBE0-D3(BJ)": 31.9, "r²SCAN-D4": 29.9, "LC-ωPBE-D3(BJ)": 35.2, "CCSD(T)": 38.8, "ωB97M-V in C-PCM": 32.7}, {"member": "SiH(SiH₃)₂–Cl", "note": "Associative. Its record lists a doubt.", "ωB97M-V": 37.3, "PBE0-D3(BJ)": 38.7, "r²SCAN-D4": 33.3, "LC-ωPBE-D3(BJ)": 40.4, "CCSD(T)": 44.4, "ωB97M-V in C-PCM": 36.9}, {"member": "Si(SiH₃)₃–Cl", "note": "Associative.", "ωB97M-V": 27.9, "PBE0-D3(BJ)": 38.7, "r²SCAN-D4": 32.5, "LC-ωPBE-D3(BJ)": 39.2, "CCSD(T)": 37.5, "ωB97M-V in C-PCM": 28.4}], "agreement": {"margin": 4.0, "all methods": {"on_each_member's_sign": {"agree": 3, "disagree": 0}, "on_each_pair's_order": {"agree": 0, "disagree": 1, "too_close_to_tell": 2}}, "PBE0-D3(BJ) against ωB97M-V": {"on_each_member's_sign": {"agree": 3, "disagree": 0}, "on_each_pair's_order": {"agree": 0, "disagree": 1, "too_close_to_tell": 2}, "mean_difference": 3.23, "mean_absolute_difference_as_percent_of_the_mean_size": 14.8, "mean_absolute_difference_in_changes_between_members_as_percent_of_their_mean_size": 141.5}, "r²SCAN-D4 against ωB97M-V": {"on_each_member's_sign": {"agree": 3, "disagree": 0}, "on_each_pair's_order": {"agree": 0, "disagree": 0, "too_close_to_tell": 3}, "mean_difference": -1.3, "mean_absolute_difference_as_percent_of_the_mean_size": 13.2, "mean_absolute_difference_in_changes_between_members_as_percent_of_their_mean_size": 96.8}, "LC-ωPBE-D3(BJ) against ωB97M-V": {"on_each_member's_sign": {"agree": 3, "disagree": 0}, "on_each_pair's_order": {"agree": 0, "disagree": 0, "too_close_to_tell": 3}, "mean_difference": 5.07, "mean_absolute_difference_as_percent_of_the_mean_size": 15.3, "mean_absolute_difference_in_changes_between_members_as_percent_of_their_mean_size": 111.7}, "CCSD(T) against ωB97M-V": {"on_each_member's_sign": {"agree": 3, "disagree": 0}, "on_each_pair's_order": {"agree": 1, "disagree": 0, "too_close_to_tell": 2}, "mean_difference": 7.03, "mean_absolute_difference_as_percent_of_the_mean_size": 21.2, "mean_absolute_difference_in_changes_between_members_as_percent_of_their_mean_size": 55.3}, "ωB97M-V in C-PCM against ωB97M-V": {"on_each_member's_sign": {"agree": 3, "disagree": 0}, "on_each_pair's_order": {"agree": 2, "disagree": 0, "too_close_to_tell": 1}, "mean_difference": -0.533, "mean_absolute_difference_as_percent_of_the_mean_size": 2.6, "mean_absolute_difference_in_changes_between_members_as_percent_of_their_mean_size": 23.4}}}, {"quantity": "the path's highest free energy above the separate reactants at 25 °C, in kJ/mol", "methods_and_checks": ["Each cluster is a free molecule, whose name gives the bond that breaks after a dash, or as atoms 1 and 2 of its SMILES, and one step's rate isn't a film's etch rate. The functionals' values are def2-TZVPD single points by PySCF 2.15.1, in SMD water unless another continuum is named, on B3LYP-D4's structures, which a learned potential proposed, and with B3LYP-D4's vibrations. Any CCSD(T) is Psi4 1.11's DLPNO, with MP2's correction to the basis limit and ωB97M-V's solvation. The separate reactants are the cluster alone, and the etchant with its waters, each at 1 mol/L but for water, which is pure. Every method's barrier is along the path whose top is the lowest found by ωB97M-V, though it may start from a minimum beside that path, and every method's highest free energy is on that same path, which needn't be the lowest by the other methods. These calculations missed their check against measurements. ωB97M-V's barriers are 13 kJ/mol (17%) off on average for molecules in water, and order 49 of 53 clearly different pairs rightly, but its differences are about as far off as the measured ones are large. Against films' etch rates it's 27 kJ/mol (30%) off for Si, Ge and their compounds, and 44 (54%) too low for metals' oxides. It orders only 24 of 35 clear pairs of films rightly, and wrongly makes nitride faster than silica in dilute HF, and Ge slower than Si in H₂O₂."], "members": [{"member": "SiH₃–Cl", "ωB97M-V": 34.4, "PBE0-D3(BJ)": 31.9, "r²SCAN-D4": 29.9, "LC-ωPBE-D3(BJ)": 35.2, "CCSD(T)": 38.8, "ωB97M-V in C-PCM": 32.7}, {"member": "SiH(SiH₃)₂–Cl", "ωB97M-V": 37.3, "PBE0-D3(BJ)": 38.7, "r²SCAN-D4": 33.3, "LC-ωPBE-D3(BJ)": 40.4, "CCSD(T)": 44.4, "ωB97M-V in C-PCM": 36.9}, {"member": "Si(SiH₃)₃–Cl", "ωB97M-V": 27.9, "PBE0-D3(BJ)": 38.7, "r²SCAN-D4": 32.5, "LC-ωPBE-D3(BJ)": 39.2, "CCSD(T)": 37.5, "ωB97M-V in C-PCM": 28.4}], "agreement": {"margin": 4.0, "all methods": {"on_each_member's_sign": {"agree": 3, "disagree": 0}, "on_each_pair's_order": {"agree": 0, "disagree": 1, "too_close_to_tell": 2}}, "PBE0-D3(BJ) against ωB97M-V": {"on_each_member's_sign": {"agree": 3, "disagree": 0}, "on_each_pair's_order": {"agree": 0, "disagree": 1, "too_close_to_tell": 2}, "mean_difference": 3.23, "mean_absolute_difference_as_percent_of_the_mean_size": 14.8, "mean_absolute_difference_in_changes_between_members_as_percent_of_their_mean_size": 141.5}, "r²SCAN-D4 against ωB97M-V": {"on_each_member's_sign": {"agree": 3, "disagree": 0}, "on_each_pair's_order": {"agree": 0, "disagree": 0, "too_close_to_tell": 3}, "mean_difference": -1.3, "mean_absolute_difference_as_percent_of_the_mean_size": 13.2, "mean_absolute_difference_in_changes_between_members_as_percent_of_their_mean_size": 96.8}, "LC-ωPBE-D3(BJ) against ωB97M-V": {"on_each_member's_sign": {"agree": 3, "disagree": 0}, "on_each_pair's_order": {"agree": 0, "disagree": 0, "too_close_to_tell": 3}, "mean_difference": 5.07, "mean_absolute_difference_as_percent_of_the_mean_size": 15.3, "mean_absolute_difference_in_changes_between_members_as_percent_of_their_mean_size": 111.7}, "CCSD(T) against ωB97M-V": {"on_each_member's_sign": {"agree": 3, "disagree": 0}, "on_each_pair's_order": {"agree": 1, "disagree": 0, "too_close_to_tell": 2}, "mean_difference": 7.03, "mean_absolute_difference_as_percent_of_the_mean_size": 21.2, "mean_absolute_difference_in_changes_between_members_as_percent_of_their_mean_size": 55.3}, "ωB97M-V in C-PCM against ωB97M-V": {"on_each_member's_sign": {"agree": 3, "disagree": 0}, "on_each_pair's_order": {"agree": 2, "disagree": 0, "too_close_to_tell": 1}, "mean_difference": -0.533, "mean_absolute_difference_as_percent_of_the_mean_size": 2.6, "mean_absolute_difference_in_changes_between_members_as_percent_of_their_mean_size": 23.4}}}]}